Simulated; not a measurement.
{"title": "Ordered monolayers of R–PO(OH)₂ (R = dodecyl) on bare Ta(110)", "method": "Plane-wave PAW DFT in VASP 6.6.1, at 0 K with no vibrations. rev-vdW-DF2 relaxed the structures, and r²SCAN+rVV10, optB88-vdW and BEEF-vdW are single points on those. The three vdW-DFs use VASP's recommended PAW datasets at 500 eV, and r²SCAN+rVV10 harder ones at 600 eV. The single points have real-space projectors, a dipole correction and on a metal a finer mesh of k-points than the relaxations. Smearing is Gaussian, of 0.15 eV on a metal and otherwise 0.03, and energies are extrapolated to none. At each density, rigid molecules with extended chains were packed from random starts, the learned potential PET-MAD-S with D3 relaxed and varied the best of those, and DFT relaxed the lowest few. The free molecule is the lowest of up to four conformers, with its chain extended.", "known_errors": "This kind of calculation missed our marks against measured monolayers, each of which was compared at its measured density, or else at the one with the lowest energy per molecule. For 33 layers the change of work function was off by 0.5 to 0.6 eV (69 to 87%, by the functional), mostly too negative, which is about as poor as guessing one value. Only 8 of those were measured from a clean face, and there rev-vdW-DF2 was off by 0.4 eV (56%). The tilts of 22 were off by 23° (109%), mostly too large. The thicknesses of 13 were off by 18%, and the densities of 18 by 19%, both mostly too small. The energies are unchecked. A second, harder search of 55 random layers found a packing over 0.1 eV lower for 3 of them, by up to 0.3 eV (16%). It moved their changes of work function, which depend strongly on the packing, by about 0.14 eV (12%) on average, and by up to 1.6 eV. Finer k-points moved 16 layers' energies by at most 0.02 eV (0.3% on average). The layer is a perfect crystal with at most three molecules in its cell, on a flat face. So small a cell can space the heads unevenly, which overstates a layer's crowding. A real layer has disordered chains, domains and pinholes, and may rebuild the face, as thiolates do on Cu, Ag and Au by binding adatoms. The search started from the stated form of the head, with acidic protons free to move, so another form may be lower. No barrier to forming the layer, or to its falling apart, was calculated. The energies leave out the entropy that a gas loses on binding, and any solvent, so they don't by themselves say which density forms. ", "face": {"name": "bare Ta(110)", "made": "The slab was cut from the bulk crystal, with 4 atomic layers. The lowest 2 are held at the bulk's places. It keeps the lattice constants of r²SCAN+rVV10, and was relaxed again in each layer's own cell."}, "molecule": {"formula": "C₁₂H₂₇O₃P", "smiles": "OP(=O)(O)CCCCCCCCCCCC", "R": "dodecyl"}, "equation": "R–PO(OH)₂ → RPO₃* + H₂", "notation": "* marks what is on the face, and a negative energy is downhill from the clean face and the gas. A tilt is from the face's normal, and the thickness runs from the clean face's highest atom to each molecule's highest, both other than H, and is averaged over the cell's molecules. The change of work function is that of the vacuum level over the face, against that under the slab.", "layers": [{"molecules_per_nm²": 5.21, "area_per_molecule_Å²": 19.2, "molecules_in_the_cell": 2, "k_points": "6×8", "energy_of_the_equation_per_molecule_eV": {"rev-vdW-DF2": -4.46, "r²SCAN+rVV10": -4.89, "optB88-vdW": -5.01, "BEEF-vdW": -3.76}, "energy_per_area_in_rev-vdW-DF2_eV_per_nm²": -23.3, "change_of_work_function_eV": {"rev-vdW-DF2": -2.95, "r²SCAN+rVV10": -3.17, "optB88-vdW": -2.89, "BEEF-vdW": -2.85}, "work_function_of_the_clean_slab_eV": {"rev-vdW-DF2": 5.06, "r²SCAN+rVV10": 5.02, "optB88-vdW": 4.99, "BEEF-vdW": 5.01}, "tilt_of_each_tail_degrees": [27, 26], "thickness_Å": 16.6, "gauche_bonds_within_the_cell's_tails": 0, "each_molecule's_bonds_to_the_face_Å": ["O–Ta 2.19, O–Ta 2.24, O–Ta 2.24, O–Ta 2.26, O–Ta 2.42, O–Ta 2.64", "O–Ta 2.17, O–Ta 2.17, O–Ta 2.21, O–Ta 2.30, O–Ta 2.49"], "packings_relaxed_with_the_potential": 80, "DFT's_other_packings_above_it_eV_per_molecule": [0.01, 0.03]}, {"molecules_per_nm²": 4.35, "area_per_molecule_Å²": 23.0, "molecules_in_the_cell": 1, "k_points": "8×10", "energy_of_the_equation_per_molecule_eV": {"rev-vdW-DF2": -4.72, "r²SCAN+rVV10": -5.04, "optB88-vdW": -5.29, "BEEF-vdW": -4.38}, "energy_per_area_in_rev-vdW-DF2_eV_per_nm²": -20.5, "change_of_work_function_eV": {"rev-vdW-DF2": -2.16, "r²SCAN+rVV10": -2.36, "optB88-vdW": -2.11, "BEEF-vdW": -2.05}, "work_function_of_the_clean_slab_eV": {"rev-vdW-DF2": 4.98, "r²SCAN+rVV10": 5.01, "optB88-vdW": 4.99, "BEEF-vdW": 5.01}, "tilt_of_each_tail_degrees": [37], "thickness_Å": 15.4, "gauche_bonds_within_the_cell's_tails": 0, "each_molecule's_bonds_to_the_face_Å": ["O–Ta 2.06, O–Ta 2.07, O–Ta 2.08"], "packings_relaxed_with_the_potential": 77, "DFT's_other_packings_above_it_eV_per_molecule": [0.14, 0.16]}, {"molecules_per_nm²": 3.72, "area_per_molecule_Å²": 26.8, "molecules_in_the_cell": 2, "k_points": "4×8", "energy_of_the_equation_per_molecule_eV": {"rev-vdW-DF2": -4.93, "r²SCAN+rVV10": -5.33, "optB88-vdW": -5.46, "BEEF-vdW": -4.45}, "energy_per_area_in_rev-vdW-DF2_eV_per_nm²": -18.4, "change_of_work_function_eV": {"rev-vdW-DF2": -2.43, "r²SCAN+rVV10": -2.62, "optB88-vdW": -2.38, "BEEF-vdW": -2.33}, "work_function_of_the_clean_slab_eV": {"rev-vdW-DF2": 5.06, "r²SCAN+rVV10": 5.01, "optB88-vdW": 4.99, "BEEF-vdW": 5.01}, "tilt_of_each_tail_degrees": [43, 53], "thickness_Å": 13.2, "gauche_bonds_within_the_cell's_tails": 0, "each_molecule's_bonds_to_the_face_Å": ["O–Ta 2.12, O–Ta 2.12, O–Ta 2.15, O–Ta 2.39", "O–Ta 2.21, O–Ta 2.21, O–Ta 2.24, O–Ta 2.24, O–Ta 2.36"], "packings_relaxed_with_the_potential": 78, "DFT's_other_packings_above_it_eV_per_molecule": [0.0, 0.2]}], "between_the_densities": {"molecules_per_nm²_with_the_lowest_energy_per_molecule": {"rev-vdW-DF2": 3.72, "r²SCAN+rVV10": 3.72, "optB88-vdW": 3.72, "BEEF-vdW": 3.72}, "one_density_is_within_0.05_eV_of_the_lowest_in_every_method": true, "energy_of_each_added_molecule_eV": {"from 3.72 to 4.35 per nm²": {"rev-vdW-DF2": -3.5, "r²SCAN+rVV10": -3.3, "optB88-vdW": -4.3, "BEEF-vdW": -4.0}, "from 4.35 to 5.21 per nm²": {"rev-vdW-DF2": -3.2, "r²SCAN+rVV10": -4.1, "optB88-vdW": -3.6, "BEEF-vdW": -0.7}}, "note": "An added molecule's energy is a small difference between two layers, which magnifies their errors several times."}, "structure_of_one_layer": {"molecules_per_nm²": 4.35, "cell_Å": [[4.754, 2.689, 0.0], [-3.803, 2.689, 0.0], [0.0, 0.0, 42.0]], "atoms_Å": ["Ta 0.95 1.34 1.00 held", "Ta 1.90 2.69 3.33 held", "Ta -1.90 1.35 5.65", "Ta -0.90 2.70 8.02", "Ta 0.00 4.03 1.00 held", "Ta 0.00 0.00 3.33 held", "Ta 0.94 1.32 5.62", "Ta 1.90 2.64 7.98", "Ta -1.90 1.34 1.00 held", "Ta -0.95 2.69 3.33 held", "Ta 0.02 4.05 5.63", "Ta 0.01 0.00 8.11", "O -1.05 2.35 10.06", "P -2.34 1.65 10.57", "O -3.57 2.51 10.15", "O -2.53 0.21 10.01", "C -2.26 1.50 12.35", "C -3.43 0.69 12.94", "C -3.22 0.38 14.42", "C -4.34 -0.47 15.03", "C -4.08 -0.85 16.49", "C -5.19 -1.71 17.10", "C -4.90 -2.13 18.54", "C -6.00 -2.99 19.16", "C -5.70 -3.42 20.59", "C -6.81 -4.28 21.21", "C -6.51 -4.70 22.66", "C -7.62 -5.56 23.27", "H -1.30 1.00 12.56", "H -2.21 2.52 12.79", "H -3.53 -0.25 12.37", "H -4.38 1.24 12.78", "H -3.13 1.33 14.99", "H -2.26 -0.14 14.55", "H -5.31 0.06 14.95", "H -4.46 -1.40 14.43", "H -3.95 0.07 17.09", "H -3.12 -1.39 16.55", "H -5.33 -2.62 16.48", "H -6.15 -1.16 17.06", "H -4.75 -1.23 19.16", "H -3.94 -2.68 18.58", "H -6.96 -2.44 19.13", "H -6.16 -3.89 18.53", "H -5.54 -2.52 21.22", "H -4.75 -3.98 20.61", "H -7.76 -3.72 21.18", "H -6.97 -5.18 20.59", "H -5.55 -5.25 22.68", "H -6.36 -3.80 23.27", "H -7.38 -5.86 24.30", "H -8.58 -5.01 23.29", "H -7.78 -6.48 22.68"]}, "run_times": ["rev-vdW-DF2 relaxation of a molecule in VASP, with the learned potential PET-MAD-S choosing the steps, 4 runs (43 atoms): 391 to 605 s each on 32 vCPUs (AMD EPYC, Intel Xeon).", "single points of a molecule in VASP, in rev-vdW-DF2, optB88-vdW, BEEF-vdW (43 atoms): 412 s on 32 vCPUs (AMD EPYC).", "single points of a molecule in VASP, in r²SCAN+rVV10 (43 atoms): 683 s on 32 vCPUs (AMD EPYC).", "rev-vdW-DF2 relaxation of a molecule in VASP, with the learned potential PET-MAD-S choosing the steps (2 atoms): 160 s on 8 vCPUs (AMD EPYC).", "single points of a molecule in VASP, in rev-vdW-DF2, optB88-vdW, BEEF-vdW (2 atoms): 206 s on 8 vCPUs (AMD EPYC).", "single points of a molecule in VASP, in r²SCAN+rVV10 (2 atoms): 183 s on 8 vCPUs (AMD EPYC).", "search over packings with the learned potential PET-MAD-S and D3, 2 runs (102 to 110 atoms): 381 to 780 s each on 32 vCPUs (AMD EPYC).", "rev-vdW-DF2 relaxation in VASP, with the learned potential PET-MAD-S choosing the steps, 9 runs (53 to 110 atoms): 906 to 3,638 s each on 32 vCPUs (AMD EPYC, Intel Xeon).", "rev-vdW-DF2 relaxation in VASP, with the learned potential PET-MAD-S choosing the steps, 6 runs (12 to 28 atoms): 560 to 2,641 s each on 16 vCPUs (AMD EPYC).", "single points in VASP, in rev-vdW-DF2, optB88-vdW, BEEF-vdW, 3 runs (53 to 110 atoms): 1,852 to 4,445 s each on 32 vCPUs (AMD EPYC).", "single points in VASP, in r²SCAN+rVV10, 6 runs (12 to 110 atoms): 2,845 to 7,084 s each on 32 vCPUs (AMD EPYC, Intel Xeon).", "single points in VASP, in rev-vdW-DF2, with spin, 3 runs (53 to 110 atoms): 905 to 1,720 s each on 32 vCPUs (AMD EPYC).", "single points in VASP, in rev-vdW-DF2, optB88-vdW, BEEF-vdW, 3 runs (12 to 28 atoms): 1,809 to 4,039 s each on 16 vCPUs (AMD EPYC, Intel Xeon).", "search over packings with the learned potential PET-MAD-S and D3 (53 atoms): 270 s on 16 vCPUs (Intel Xeon)."]}